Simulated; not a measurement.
{"formula": "Ra3Cu2H8", "space_group": "R-3m", "property": "band gap", "method": {"name": "HSE06, without phonons or spin–orbit coupling, but for the values that name the coupling", "program": "dft", "known_error": "In our tests on 80 compounds of Cu or Ag, HSE06 missed the measured gap by 0.35 eV on average, and was usually too narrow."}, "notes": ["HSE06's band edges were sought on its k-mesh, at points where the ground state's bands lie at or near their edges, and where its own levels pointed to a narrower gap. So a place that symmetry doesn't fix is usually taken from those bands, and is only rough.", "The change that spin–orbit coupling makes to the gap is from HSE06 made self-consistent with it.", "Coordinates of k are in the reciprocal axes of the conventional cell.", "The remaining notes are on the crystal's structure and ground state.", "Nearly all the compounds of Ra from which the hull is built are copies of like elements' compounds, so a missing competing phase is likelier than usual."], "values": {"band_gap_eV": 2.81, "gap_type": "indirect", "valence_top_at": "Γ", "conduction_bottom_at": "near k = (0.19, 0.4, 1)", "least_direct_gap_eV": 3.22, "least_direct_gap_at": "near k = (0.21, 0.4, 1)", "band_gap_with_spin_orbit_eV": 2.82, "least_direct_gap_with_spin_orbit_eV": 3.22}, "structure": {"cell": {"a": 5.596, "c": 22.714}, "sites": [["Ra", "3a", 0, 0, 0], ["Ra", "6c", 0, 0, 0.2134], ["Cu", "6c", 0, 0, 0.4103], ["H", "6c", 0, 0, 0.339], ["H", "18h", 0.1602, 0.8398, 0.5636]], "relaxed_in": "r²SCAN", "starting_structure": "a guess, made by putting other elements into another crystal's structure, with its cell estimated from like compounds, by learned potentials and a fit to DFT's volumes"}, "ground_state": {"method": "r²SCAN", "program": "dft", "energy_above_hull_meV_per_atom": 0, "band_gap_eV": 2.12, "band_gap_with_spin_orbit_eV": 2.13, "magnetic_order": "none"}, "run_times": {"this_property": ["HSE06 single point with band energies (13 atoms, 49 k-points, bands at 7 k-points): 34 s on 16 vCPUs (Intel Xeon).", "HSE06 single point (13 atoms, 25 k-points): 11 s on 16 vCPUs (Intel Xeon).", "HSE06+SOC single point (13 atoms, 25 k-points): 2.6 min on 32 vCPUs (Intel Xeon).", "Together these used 96 vCPU-minutes."]}}